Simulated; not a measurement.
{"title": "Diffusion of Ni through MoSi₂, as an interstitial", "series": ["Guests in MoSi₂, between the sites", "Ni in silicides, between the sites"], "method": "Plane-wave PAW DFT in our DFT code, in a neutral periodic cell of the ideal crystal, of fixed size, at 0 K, with no zero-point energy or spin–orbit coupling. The learned potentials PET-MAD-S 1.6 and PET-OMat-S 1.0 proposed starting structures, and give none of the values. r²SCAN relaxed them with quicker settings: a 2×2×2 k-mesh, a smearing of 0.2 eV, coarser grids, larger cores for a host's late metals, and plane waves that fade out around 390 eV. r²SCAN's energies are single points at those structures, on a 5×5×5 mesh (interpolated from a coarser one) with that cutoff at 510 eV and a search for lower electronic and magnetic states, and are extrapolated from a smearing of 0.1 eV to none. PBEsol, RPBE and optB86b-vdW gave single points on the coarse mesh, with spin only where r²SCAN has moments and with those structures stretched to each one's own lattice, and take r²SCAN's correction for the mesh.", "search": "As the barrier was high, each potential led a search of its own. In the one that is kept, the potential found 5 forms and tried 21 paths between them. Over both, r²SCAN made 17 relaxations, screened the saddles that could matter by single points, and made 6 climbing-image elastic bands, from bent starts. No saddle's vibrations were calculated. The search lets the guest push out a host atom that stays near, but adds no other defect to the ideal crystal. This is diffusion through the perfect lattice, while in a real film grain boundaries are often much faster.", "definitions": "The migration barrier is the highest saddle of the lowest path found on which the guest can travel without end, over the defect's lowest form. The highest saddle over the guest's own element is the solution energy plus the barrier. The guest comes from face-centred cubic Ni, whose atoms' moments, in μB, are 0.7 in r²SCAN, 0.6 in PBEsol, 0.7 in RPBE and 0.6 in optB86b-vdW. A relaxation volume is by how much the defect would swell the crystal at a fixed shape (which the bulk modulus also assumes), and directions are on the conventional cell's three axes.", "known_errors": "Interstitials' barriers in compounds haven't been checked against measurements. In tests, a final mesh 1.6 times as dense moved 9 barriers by 0.01 eV on average (0.4% of their size, and 0.03 eV at most), and 21 vacancies' formation energies by 0.03 eV on average (1.4% of their size, and 0.13 eV at most). Cells of twice the size moved 14 barriers by 0.09 eV on average (3.0% of their size, and 0.39 eV at most), and 12 vacancies' formation energies by 0.07 eV on average (2.3% of their size, and 0.29 eV at most). VASP in our DFT code's place moved 7 barriers by 0.01 eV on average (0.3% of their size, and 0.02 eV at most), and 4 vacancies' formation energies by 0.01 eV on average (0.3% of their size, and 0.02 eV at most). The search can miss a lower path or form. Of 53 routes that a test searched again, twice as hard and with other potentials, 4 ended with a saddle or a resting form over 0.1 eV lower, and 2 with one that much higher, by up to 23% of the barrier. ", "host": {"name": "MoSi₂", "structure": "tetragonal MoSi₂ type", "space_group": "I4/mmm (139)", "r²SCAN lattice constants, Å": [3.202, 3.202, 7.819], "r²SCAN bulk modulus, GPa": 219, "supercell": "192 sites, at least 15.01 Å from their images", "formation energy, eV per atom": {"r²SCAN": -0.47, "PBEsol": -0.6, "RPBE": -0.46, "optB86b-vdW": -0.46}, "r²SCAN mean Bader charges, e": {"Mo": 0.15, "Si": -0.08}, "r²SCAN chemical potentials, in eV from the pure elements'": {"Mo-rich": {"Mo": 0.0, "Si": -0.71}, "Si-rich": {"Mo": -1.41, "Si": 0.0}}}, "values": {"migration barrier, eV": {"r²SCAN": 3.72, "PBEsol": 3.55, "RPBE": 3.41, "optB86b-vdW": 3.48}, "solution energy, eV": {"r²SCAN": 1.68, "PBEsol": 1.7, "RPBE": 1.7, "optB86b-vdW": 1.56}, "highest saddle over the guest's own element, eV": {"r²SCAN": 5.41, "PBEsol": 5.26, "RPBE": 5.11, "optB86b-vdW": 5.04}, "directions": "That barrier is for travel within the (0 0 1) plane or any equivalent.", "migration barrier in all three dimensions (an upper bound), eV": {"r²SCAN": 4.03, "PBEsol": 3.86, "RPBE": 3.66, "optB86b-vdW": 3.71}, "agreement": "r²SCAN, PBEsol, RPBE and optB86b-vdW put the migration barrier from 3.41 to 3.72 eV, a spread of 8% of r²SCAN's value."}, "rates": {"about": "Each is log₁₀ of a rate in s⁻¹, as ν exp(−E/kT) with that functional's energy. ν is 7.7 THz, the frequency in a sine-shaped well of the limiting hop's r²SCAN height, length and mass. That leaves out the entropy and the number of equivalent hops, which can add two or more decades, and an error of 0.1 eV is 0.75 decades at 400 °C.", "one interstitial's passages over the highest saddle": {"100 °C": {"r²SCAN": -37.4, "PBEsol": -35.1, "RPBE": -33.2, "optB86b-vdW": -34.1}, "400 °C": {"r²SCAN": -15.0, "PBEsol": -13.7, "RPBE": -12.7, "optB86b-vdW": -13.2}, "800 °C": {"r²SCAN": -4.6, "PBEsol": -3.8, "RPBE": -3.1, "optB86b-vdW": -3.5}}}, "the lowest form, in r²SCAN": {"form": "The guest lies off the sites, 1.73 Å from the nearest.", "guest's nearest atoms' distances, Å": {"Si": [2.05, 2.05, 2.05, 2.05], "Mo": [2.59, 2.59, 2.59, 2.59]}, "guest's Bader charge, e": -2.28, "guest's Bader volume, Å³": 14.6, "guest's moment, μB": 0.0, "relaxation volume, Å³": 16.0, "atoms around the guest (x y z from it, Å)": "Si 0.00 -1.92 0.72; Si -1.92 0.00 -0.72; Si 0.00 1.92 0.72; Si 1.92 0.00 -0.72; Mo 1.65 0.00 2.00; Mo 0.00 -1.65 -2.00; Mo 0.00 1.65 -2.00; Mo -1.65 0.00 2.00"}, "the highest saddle, in r²SCAN": {"on a hop in which": "the guest moves 2.26 Å", "guest's nearest atoms' distances, Å": {"Si": [1.95, 1.99, 2.45, 2.45], "Mo": [2.18]}, "guest's moment, μB": 0.0, "relaxation volume, Å³": 19.2, "atoms around the guest (x y z from it, Å)": "Si -1.38 -1.38 -0.07; Si 0.91 0.91 1.52; Mo 0.89 0.89 -1.78; Si -0.81 2.30 -0.21; Si 2.30 -0.81 -0.21; Mo -0.89 -0.89 2.46; Si -2.44 0.75 1.15; Si 0.75 -2.44 1.15; Mo -2.45 0.69 -1.49; Mo 0.69 -2.45 -1.49; Si -0.84 -0.84 -2.78; Si 2.37 2.36 -0.23"}, "path": {"about": "Energies here are r²SCAN's with the quicker settings, over form A, which is the lowest with the final ones. These hops can be repeated without end, and each round advances the guest by 2.26 Å along [1 -1 0] on average.", "forms": {"A": {"energy, eV": 0.0, "form": "The guest lies off the sites, 1.73 Å from the nearest."}}, "hops": [{"from": "A", "to": "A", "in which": "the guest moves 2.26 Å", "top, eV": 3.71}]}, "run_times": ["r²SCAN relaxation of the perfect supercell, in our DFT code (192 atoms): 129 s on 16 vCPUs (AMD EPYC).", "r²SCAN single points at the full cutoff, on the fine mesh with a search for lower electronic states, and on the coarse mesh, in our DFT code, 4 runs (192 to 193 atoms): 952 to 1,218 s each on 32 vCPUs (AMD EPYC).", "single points in PBEsol, RPBE, optB86b-vdW, in our DFT code, 2 runs (192 to 193 atoms): 317 to 1,421 s each on 8 vCPUs (AMD EPYC, Intel Xeon).", "relaxations of a reference crystal or molecule in each functional, in our DFT code, 8 runs (1 to 8 atoms): 6 to 64 s each on 8 vCPUs (AMD EPYC).", "a search for forms and paths with the learned potential PET-OMat-S 1.0, which only proposes structures (193 atoms): 645 s on 8 vCPUs (AMD EPYC).", "a stretch of the search for the lowest path, which is many r²SCAN relaxations and elastic bands, in our DFT code, 5 runs (193 atoms): 4 to 4,369 s each on 16 vCPUs (AMD EPYC, Intel Xeon).", "a search for forms and paths with the learned potential PET-MAD-S 1.6, which only proposes structures (193 atoms): 1,635 s on 8 vCPUs (AMD EPYC)."]}